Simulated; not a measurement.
{"series": "OH replaced by Br, on a rearranged form of amorphous Ta₂O₅ with OH", "what_changes": "the coverage", "about": "These values are gathered from the members' own records, and the series may have further members that aren't given here. A pair of members is compared in the methods that have both. The methods disagree on it if two put it in opposite orders, each by more than any stated margin, and it's otherwise too close to tell if one is within that margin. Signs are counted likewise. A percentage is null where the mean size is within the margin. Agreement between methods doesn't show that they're right.", "quantities": [{"quantity": "the mean energy of OH(surface) + HBr(g) → Br(surface) + H₂O(g), in eV", "methods_and_checks": ["r²SCAN+rVV10, on the lowest structures that a search on learned potentials and DFT's relaxations found. A mean or a change counts from the starting surface. RPBE, rev-vdW-DF2 and HSE06 are single points on the r²SCAN+rVV10 structures and lattice, and of those only rev-vdW-DF2 has dispersion. The cell keeps the untreated lattice, so a modified layer can be strained. Energies have no zero-point, thermal or spin–orbit terms, and none is a barrier. These values haven't been checked against measurements. The starting surface is a rearranged form, which a search with nothing added found below the surface as it was first made."], "members": [{"member": "0.8 per nm²", "note": "The added atoms lie on the surface, and break none of its back bonds.", "r²SCAN+rVV10": -0.27, "RPBE": -0.21, "rev-vdW-DF2": -0.24, "HSE06": -0.26}, {"member": "1.6 per nm²", "note": "The added atoms lie on the surface, and break none of its back bonds.", "r²SCAN+rVV10": -0.24, "RPBE": -0.19, "rev-vdW-DF2": -0.21, "HSE06": -0.23}, {"member": "2.4 per nm²", "note": "The added atoms lie on the surface, and break none of its back bonds.", "r²SCAN+rVV10": -0.17, "RPBE": -0.14, "rev-vdW-DF2": -0.15, "HSE06": -0.15}, {"member": "3.1 per nm²", "note": "Back bonds broken in the cell, besides those of the atoms that were exchanged: 1. Added atoms that lie beneath a neighbour: 1. Atoms other than H, N, O, S and halogens that lie over 1.2 Å from the starting places that they best match: 1 Ta (up to 1.4 Å). New bonds among the surface's own atoms: 2 Ta–O. New bonds to the starting surface's terminal groups aren't counted, though those can take part. The starting surface had 1 H₂O more.", "r²SCAN+rVV10": -0.14, "RPBE": -0.12, "rev-vdW-DF2": -0.13, "HSE06": -0.13}], "agreement": {"margin": 0.03, "all methods": {"on_each_member's_sign": {"agree": 4, "disagree": 0}, "on_each_pair's_order": {"agree": 4, "disagree": 0, "too_close_to_tell": 2}}, "RPBE against r²SCAN+rVV10": {"on_each_member's_sign": {"agree": 4, "disagree": 0}, "on_each_pair's_order": {"agree": 4, "disagree": 0, "too_close_to_tell": 2}, "mean_difference": 0.04, "mean_absolute_difference_as_percent_of_the_mean_size": 19.5, "mean_absolute_difference_in_changes_between_members_as_percent_of_their_mean_size": 30.4}, "rev-vdW-DF2 against r²SCAN+rVV10": {"on_each_member's_sign": {"agree": 4, "disagree": 0}, "on_each_pair's_order": {"agree": 4, "disagree": 0, "too_close_to_tell": 2}, "mean_difference": 0.0225, "mean_absolute_difference_as_percent_of_the_mean_size": 11.0, "mean_absolute_difference_in_changes_between_members_as_percent_of_their_mean_size": 15.2}, "HSE06 against r²SCAN+rVV10": {"on_each_member's_sign": {"agree": 4, "disagree": 0}, "on_each_pair's_order": {"agree": 4, "disagree": 0, "too_close_to_tell": 2}, "mean_difference": 0.0125, "mean_absolute_difference_as_percent_of_the_mean_size": 6.1, "mean_absolute_difference_in_changes_between_members_as_percent_of_their_mean_size": 6.5}}}, {"quantity": "the rise of the vacuum level over the slab's inside, in eV", "methods_and_checks": [{"for": ["0.8 per nm²", "1.6 per nm²", "2.4 per nm²"], "about": "r²SCAN+rVV10, on the lowest structures that a search on learned potentials and DFT's relaxations found. A mean or a change counts from the starting surface. RPBE, rev-vdW-DF2 and HSE06 are single points on the r²SCAN+rVV10 structures and lattice, and of those only rev-vdW-DF2 has dispersion. The cell keeps the untreated lattice, so a modified layer can be strained. Energies have no zero-point, thermal or spin–orbit terms, and none is a barrier. These values haven't been checked against measurements. The starting surface is a rearranged form, which a search with nothing added found below the surface as it was first made."}, {"for": ["3.1 per nm²"], "about": "r²SCAN+rVV10, on the lowest structures that a search on learned potentials and DFT's relaxations found. A mean or a change counts from the starting surface. RPBE, rev-vdW-DF2 and HSE06 are single points on the r²SCAN+rVV10 structures and lattice, and of those only rev-vdW-DF2 has dispersion. The cell keeps the untreated lattice, so a modified layer can be strained. Energies have no zero-point, thermal or spin–orbit terms, and none is a barrier. These values haven't been checked against measurements. The starting surface is a rearranged form, which a search with nothing added found below the surface as it was first made. A rebuilt layer's shift of levels depends on the structure that its search ended in, which all the methods share. In 76 such layers a second search moved it by a mean 22% (0.24 eV) in r²SCAN+rVV10, and by up to 2 eV, with a change of sign. It moved 78 plain overlayers' shifts by a mean 4%, and seven of those by 0.05 to 0.5 eV."}], "members": [{"member": "0.8 per nm²", "r²SCAN+rVV10": 0.03, "RPBE": 0.04, "rev-vdW-DF2": 0.02, "HSE06": 0.03}, {"member": "1.6 per nm²", "r²SCAN+rVV10": 0.48, "RPBE": 0.48, "rev-vdW-DF2": 0.44, "HSE06": 0.47}, {"member": "2.4 per nm²", "r²SCAN+rVV10": 0.97, "RPBE": 0.95, "rev-vdW-DF2": 0.9, "HSE06": 0.96}, {"member": "3.1 per nm²", "r²SCAN+rVV10": 0.74, "RPBE": 0.73, "rev-vdW-DF2": 0.68, "HSE06": 0.76}], "agreement": {"margin": 0.03, "all methods": {"on_each_member's_sign": {"agree": 3, "disagree": 0, "too_close_to_tell": 1}, "on_each_pair's_order": {"agree": 6, "disagree": 0}}, "RPBE against r²SCAN+rVV10": {"on_each_member's_sign": {"agree": 3, "disagree": 0, "too_close_to_tell": 1}, "on_each_pair's_order": {"agree": 6, "disagree": 0}, "mean_difference": -0.005, "mean_absolute_difference_as_percent_of_the_mean_size": 1.8, "mean_absolute_difference_in_changes_between_members_as_percent_of_their_mean_size": 3.2}, "rev-vdW-DF2 against r²SCAN+rVV10": {"on_each_member's_sign": {"agree": 3, "disagree": 0, "too_close_to_tell": 1}, "on_each_pair's_order": {"agree": 6, "disagree": 0}, "mean_difference": -0.045, "mean_absolute_difference_as_percent_of_the_mean_size": 8.1, "mean_absolute_difference_in_changes_between_members_as_percent_of_their_mean_size": 6.5}, "HSE06 against r²SCAN+rVV10": {"on_each_member's_sign": {"agree": 3, "disagree": 0, "too_close_to_tell": 1}, "on_each_pair's_order": {"agree": 6, "disagree": 0}, "mean_difference": 0.0, "mean_absolute_difference_as_percent_of_the_mean_size": 1.8, "mean_absolute_difference_in_changes_between_members_as_percent_of_their_mean_size": 3.2}}}]}